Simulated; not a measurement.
{"property": "binding of a point defect to a dislocation", "host": "Ir", "host_structure": "fcc", "dislocation": "1/2⟨110⟩ edge dislocation", "burgers_vector": "1/2⟨110⟩, 2.71 Å long", "line": "⟨112⟩", "glide_plane": "{111}", "defect": "interstitial He", "series": ["Interstitials at the 1/2⟨110⟩ edge dislocation in Ir, by defect", "Interstitial He at the dislocations of Ir, by dislocation", "Interstitial He at the 1/2⟨110⟩ edge dislocation in fcc elements, by host"], "definition": "The defect's energy in the perfect crystal less that at its best place found at the core, each over the same cell without it, so that a positive value means attraction. The defect is defined by the atoms added and removed, and may take any shape.", "cell": "A periodic cell of 744 atoms, 9.4 Å long along the line, has two straight dislocations of opposite sign. Each lies 24 Å from the nearest other, and the cell was strained to cancel its mean normal stresses across the line, which leaves shear stresses of up to 1.7 GPa. Like dislocations repeat every 42 Å on a glide plane, which makes a split or spread core narrower than a lone one. One dislocation takes the defect.", "method": "Plane-wave PAW DFT in our DFT code, at 0 K, with no vibrations or spin–orbit coupling. Every run has a cutoff of 330 eV (the middle of its fade, and below the program's default for many elements), with our DFT code's larger frozen core for Ir, and Gaussian smearing of 0.25 eV. PBEsol relaxed the structures, at its own lattice. The values in r²SCAN and RPBE are single points on those, scaled to each one's own volume. Each supercell's energy follows our DFT code's search for lower electronic states, magnetic ones included. The reference is a perfect supercell of 288 atoms with the same length along the line. Forces are under 0.02 eV/Å, with the atoms over 11 Å across the line from the defect held, on a 1×1×2 k-mesh that is shifted by a quarter step. Half-shifted meshes of 2×2×7 and 3×3×7 in the two cells, run from the same moments with no new search, change PBEsol's binding by -0.04 eV, which is added to each method's value. They also decide between places within 0.08 eV.", "search": "At the core the learned potential PET-MAD made 72 relaxations, from unlike hollows and other places and from random leaps. DFT relaxed 4 structures: the lowest of those. The perfect crystal was searched likewise, with 1 in DFT.", "known_errors": "This kind of calculation narrowly missed its check against measurements. r²SCAN gave 9 of 13 bindings within a factor of 1.5 (median error 18%), while H in Al, N in Fe, O in Ta and Ag in Al were 36 to 70% too weak. Differences between like cases had 13 of 16 signs right, but a median error of 53%, where 50% was allowed. That covers only the hosts Al, Fe, Ni, Cu, Ag, Ta and W. In a test with embedded-atom potentials, this cell bound a vacancy 16% more strongly in Al and 26% more strongly in Cu than a cell over twice as wide. In 5 DFT repeats, a line at least half as long again changed the binding by 0.015 eV (3%) on average. In 11 random cases, a search twice as wide and from another seed changed none by over 0.03 eV (3%). On nine bindings in Al, Cu, Mo and W, eight of them in smaller cells, r²SCAN in VASP differed by 0.012 eV (2%) on average, and by at most 0.035 eV (9%). On 27 in Al, Nb and Ta it differed by 0.029 eV (4%) on average, and most for Fe, whose moments differed too: by 0.12 eV (14%) in Ta, and by 0.23 eV in Nb, where our DFT code found no binding. In 58 tests of r²SCAN, PBEsol and RPBE on small cells, these settings gave forces within 0.5% of those at 600 eV with the default cores.", "binding_energy_eV": {"PBEsol": 3.08, "r²SCAN": 3.42, "RPBE": 3.17}, "agreement": "All find attraction. They span 0.34 eV, or 11% of their mean size.", "by_place": {"about": "PBEsol's binding at each unlike place that it relaxed, on the relaxations' mesh, plus the finer meshes' change of the best place's binding. So the other rows can be 0.1 eV off.", "columns": ["x from the core's middle (Å)", "y", "the clean site's volume (% over the crystal's)", "nearest atoms", "binding (eV)"], "rows": [[-2.6, 1.3, 5.4, "2 Ir at 1.82–2.10 Å", 3.08], [-4.0, 1.3, 5.4, "2 Ir at 1.86–2.02 Å", 2.99], [3.0, 1.3, 5.7, "2 Ir at 1.82–2.10 Å", 2.91]]}, "structures_in_PBEsol": {"about": "Of the main states. Atoms are given in Å from the guest, with z along the line, and at the core y normal to {111}. The crystal's nearest neighbours are 2.71 Å apart. An interstitial's clean site is the six nearest atoms of the clean cell. A Löwdin charge depends on its basis, and suits only a comparison of the two places.", "clean_core": {"atoms_unlike_the_crystal's_by_common_neighbour_analysis_in_4.69_ang_of_line": {"hcp": 8, "other": 9}}, "at_the_core": {"ang_from_the_core's_middle": 2.9, "side": "away from the extra half-plane (stretched)", "clean_site's_Voronoi_volume_percent_over_the_crystal's": 5.4, "nearest_atoms": "2 Ir at 1.82–2.10 Å", "host_atoms_that_moved_over_0.3_bonds": 0, "Lowdin_charge_e": 0.12, "moment_added_to_the_cell_muB": 0.0, "atoms": ["He 0.00 0.00 0.00", "Ir -1.20 -0.12 -1.37", "Ir 1.22 -0.06 1.71", "Ir 1.13 2.13 -0.22", "Ir 1.13 -2.30 0.28", "Ir -2.43 -0.02 1.17", "Ir 2.59 -0.04 -0.82", "Ir -1.44 -2.29 0.30", "Ir -0.59 1.99 2.00", "Ir -2.04 2.18 -0.33", "Ir -0.14 -2.35 -2.05", "Ir 1.00 -0.01 -3.06", "Ir -0.17 -2.26 2.60", "Ir -0.63 2.09 -2.69", "Ir -0.52 0.00 3.88", "Ir 2.39 -2.29 -2.11", "Ir 2.54 2.13 2.13", "Ir -3.80 0.09 -1.18", "Ir -2.73 -2.20 -2.03"]}, "in_the_perfect_crystal": {"nearest_atoms": "2 Ir at 1.73 Å", "host_atoms_that_moved_over_0.3_bonds": 0, "Lowdin_charge_e": 0.21, "moment_added_to_the_cell_muB": 0.0, "atoms": ["He 0.00 0.00 0.00", "Ir 1.14 -1.30 0.13", "Ir -0.45 1.30 1.05", "Ir -1.83 -1.17 0.15", "Ir 1.05 1.18 -1.51", "Ir -1.74 1.12 -1.42", "Ir -0.36 -1.12 -2.22", "Ir -0.37 -1.10 2.48", "Ir 2.33 1.10 0.91", "Ir -0.37 -3.34 -0.64", "Ir -3.10 1.11 0.93", "Ir -0.37 3.34 -0.64", "Ir 2.36 -1.11 -2.22", "Ir 0.99 1.11 3.28", "Ir 2.35 -1.11 2.50", "Ir -1.75 1.11 3.30", "Ir 0.99 -3.35 1.73", "Ir 1.00 3.36 1.72", "Ir 3.74 -1.11 0.14", "Ir -0.37 1.11 -3.76", "Ir -3.08 -1.10 -2.20"]}}, "run_times": ["PBEsol relaxation of the host alone in the dipole's cell, with a search for lower electronic states, in our DFT code (744 atoms): 332 s on one H200.", "a search of a defect's sites and shapes, with the learned potential PET-MAD, 2 runs (288 to 744 atoms): 443 to 542 s each on 16 vCPUs (AMD EPYC).", "PBEsol relaxation of the defect in the dipole's cell, with a search for lower electronic states, in our DFT code, 4 runs (745 atoms): 307 to 341 s each on one H100.", "PBEsol single point of the host alone in the dipole's cell, on a finer mesh, in our DFT code (744 atoms): 432 s on one H100.", "PBEsol single point of the defect in the dipole's cell, on a finer mesh, in our DFT code (745 atoms): 869 s on one H100.", "r²SCAN single point of the defect in the dipole's cell, with a search for lower electronic states, in our DFT code (745 atoms): 448 s on one H100.", "r²SCAN single point of the host alone in the dipole's cell, with a search for lower electronic states, in our DFT code (744 atoms): 437 s on one H100.", "RPBE single point of the defect in the dipole's cell, with a search for lower electronic states, in our DFT code (745 atoms): 258 s on one H100.", "RPBE single point of the host alone in the dipole's cell, with a search for lower electronic states, in our DFT code (744 atoms): 259 s on one H100.", "PBEsol relaxation of the host alone in the perfect supercell, with a search for lower electronic states, in our DFT code (288 atoms): 1,248 s on 16 vCPUs (AMD EPYC).", "PBEsol relaxation of the defect in the perfect supercell, with a search for lower electronic states, in our DFT code (289 atoms): 1,255 s on 16 vCPUs (AMD EPYC).", "PBEsol single point of the host alone in the perfect supercell, on a finer mesh, in our DFT code (288 atoms): 49 s on one H200.", "PBEsol single point of the defect in the perfect supercell, on a finer mesh, in our DFT code (289 atoms): 47 s on one H100.", "r²SCAN single point of the defect in the perfect supercell, with a search for lower electronic states, in our DFT code (289 atoms): 54 s on one H100.", "r²SCAN single point of the host alone in the perfect supercell, with a search for lower electronic states, in our DFT code (288 atoms): 2,017 s on 16 vCPUs (AMD EPYC).", "RPBE single point of the defect in the perfect supercell, with a search for lower electronic states, in our DFT code (289 atoms): 32 s on one H100.", "RPBE single point of the host alone in the perfect supercell, with a search for lower electronic states, in our DFT code (288 atoms): 1,355 s on 16 vCPUs (AMD EPYC)."]}